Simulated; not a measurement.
{"series": "Wet etching by HF with H₃O⁺, with 3 further water molecules: Ge(OH)₃ bound to a bridge or a halogen", "what_changes": "the group that leaves", "about": "These values are gathered from the members' own records, and the series may have further members that aren't given here. A pair of members is compared in the methods that have both. The methods disagree on it if two put it in opposite orders, each by more than any stated margin, and it's otherwise too close to tell if one is within that margin. Signs are counted likewise. A percentage is null where the mean size is within the margin. Agreement between methods doesn't show that they're right.", "quantities": [{"quantity": "the free-energy barrier at 25 °C, in kJ/mol, as the largest rise from the separate reactants, their complex or an intermediate", "methods_and_checks": ["Each cluster is a free molecule, whose name gives the bond that breaks after a dash, or as atoms 1 and 2 of its SMILES, and one step's rate isn't a film's etch rate. The functionals' values are def2-TZVPD single points by PySCF 2.15.1, in SMD water unless another continuum is named, on B3LYP-D4's structures, which a learned potential proposed, and with B3LYP-D4's vibrations. Any CCSD(T) is Psi4 1.11's DLPNO, with MP2's correction to the basis limit and ωB97M-V's solvation. The separate reactants are the cluster alone, and the etchant with its waters, each at 1 mol/L but for water, which is pure. Every method's barrier is along the path whose top is the lowest found by ωB97M-V, though it may start from a minimum beside that path, and every method's highest free energy is on that same path, which needn't be the lowest by the other methods. These calculations missed their check against measurements. ωB97M-V's barriers are 13 kJ/mol (17%) off on average for molecules in water, and order 49 of 53 clearly different pairs rightly, but its differences are about as far off as the measured ones are large. Against films' etch rates it's 27 kJ/mol (30%) off for Si, Ge and their compounds, and 44 (54%) too low for metals' oxides. It orders only 24 of 35 clear pairs of films rightly, and wrongly makes nitride faster than silica in dilute HF, and Ge slower than Si in H₂O₂.", "The etchant's parts start together, and the cost of bringing them together from a dilute bath is left out."], "members": [{"member": "Ge(OH)₃–OH", "note": "Associative. Its zero leaves out the coming together of HF and H₃O⁺ from a dilute bath, whose free energy is +21 kJ/mol by ωB97M-V at 1 mol/L, from three waters round each.", "ωB97M-V": 33.6, "PBE0-D3(BJ)": 35.8, "r²SCAN-D4": 26.5, "LC-ωPBE-D3(BJ)": 39.1, "ωB97M-V in C-PCM": 34.6}, {"member": "Ge(OH)₃–OGe(OH)₃", "note": "Associative. Its zero leaves out the coming together of HF and H₃O⁺ from a dilute bath, whose free energy is +21 kJ/mol by ωB97M-V at 1 mol/L, from three waters round each.", "ωB97M-V": 32.9, "PBE0-D3(BJ)": 32.6, "r²SCAN-D4": 26.7, "LC-ωPBE-D3(BJ)": 39.8, "ωB97M-V in C-PCM": 52.1}, {"member": "Ge(OH)₃–OSi(OH)₃", "note": "Associative. Its zero leaves out the coming together of HF and H₃O⁺ from a dilute bath, whose free energy is +21 kJ/mol by ωB97M-V at 1 mol/L, from three waters round each.", "ωB97M-V": 30.8, "PBE0-D3(BJ)": 32.0, "r²SCAN-D4": 26.1, "LC-ωPBE-D3(BJ)": 37.0, "ωB97M-V in C-PCM": 31.8}, {"member": "Ge(OH)₃–OGeH₃", "note": "Associative. Its zero leaves out the coming together of HF and H₃O⁺ from a dilute bath, whose free energy is +21 kJ/mol by ωB97M-V at 1 mol/L, from three waters round each.", "ωB97M-V": 37.6, "PBE0-D3(BJ)": 38.8, "r²SCAN-D4": 31.0, "LC-ωPBE-D3(BJ)": 41.8, "ωB97M-V in C-PCM": 43.7}, {"member": "Ge(OH)₃–NHGeH₃", "note": "Associative. Its zero leaves out the coming together of HF and H₃O⁺ from a dilute bath, whose free energy is +21 kJ/mol by ωB97M-V at 1 mol/L, from three waters round each.", "ωB97M-V": 56.3, "PBE0-D3(BJ)": 54.7, "r²SCAN-D4": 57.3, "LC-ωPBE-D3(BJ)": 58.5, "ωB97M-V in C-PCM": 61.7}, {"member": "Ge(OH)₃–SGeH₃", "note": "Associative. Its zero leaves out the coming together of HF and H₃O⁺ from a dilute bath, whose free energy is +21 kJ/mol by ωB97M-V at 1 mol/L, from three waters round each.", "ωB97M-V": 69.3, "PBE0-D3(BJ)": 66.4, "r²SCAN-D4": 56.6, "LC-ωPBE-D3(BJ)": 71.5, "ωB97M-V in C-PCM": 72.0}, {"member": "Ge(OH)₃–F", "note": "Associative. Its zero leaves out the coming together of HF and H₃O⁺ from a dilute bath, whose free energy is +21 kJ/mol by ωB97M-V at 1 mol/L, from three waters round each.", "ωB97M-V": 35.7, "PBE0-D3(BJ)": 36.2, "r²SCAN-D4": 34.8, "LC-ωPBE-D3(BJ)": 41.1, "ωB97M-V in C-PCM": 39.9}, {"member": "Ge(OH)₃–Cl", "note": "Associative. Its zero leaves out the coming together of HF and H₃O⁺ from a dilute bath, whose free energy is +21 kJ/mol by ωB97M-V at 1 mol/L, from three waters round each.", "ωB97M-V": 43.4, "PBE0-D3(BJ)": 46.3, "r²SCAN-D4": 42.3, "LC-ωPBE-D3(BJ)": 53.3, "ωB97M-V in C-PCM": 61.9}], "agreement": {"margin": 4.0, "all methods": {"on_each_member's_sign": {"agree": 8, "disagree": 0}, "on_each_pair's_order": {"agree": 18, "disagree": 2, "too_close_to_tell": 8}}, "PBE0-D3(BJ) against ωB97M-V": {"on_each_member's_sign": {"agree": 8, "disagree": 0}, "on_each_pair's_order": {"agree": 21, "disagree": 0, "too_close_to_tell": 7}, "mean_difference": 0.4, "mean_absolute_difference_as_percent_of_the_mean_size": 3.8, "mean_absolute_difference_in_changes_between_members_as_percent_of_their_mean_size": 15.5}, "r²SCAN-D4 against ωB97M-V": {"on_each_member's_sign": {"agree": 8, "disagree": 0}, "on_each_pair's_order": {"agree": 20, "disagree": 0, "too_close_to_tell": 8}, "mean_difference": -4.79, "mean_absolute_difference_as_percent_of_the_mean_size": 11.9, "mean_absolute_difference_in_changes_between_members_as_percent_of_their_mean_size": 34.7}, "LC-ωPBE-D3(BJ) against ωB97M-V": {"on_each_member's_sign": {"agree": 8, "disagree": 0}, "on_each_pair's_order": {"agree": 20, "disagree": 0, "too_close_to_tell": 8}, "mean_difference": 5.31, "mean_absolute_difference_as_percent_of_the_mean_size": 12.5, "mean_absolute_difference_in_changes_between_members_as_percent_of_their_mean_size": 20.0}, "ωB97M-V in C-PCM against ωB97M-V": {"on_each_member's_sign": {"agree": 8, "disagree": 0}, "on_each_pair's_order": {"agree": 19, "disagree": 1, "too_close_to_tell": 8}, "mean_difference": 7.26, "mean_absolute_difference_as_percent_of_the_mean_size": 17.1, "mean_absolute_difference_in_changes_between_members_as_percent_of_their_mean_size": 54.2}}}, {"quantity": "the path's highest free energy above the separate reactants at 25 °C, in kJ/mol", "methods_and_checks": ["Each cluster is a free molecule, whose name gives the bond that breaks after a dash, or as atoms 1 and 2 of its SMILES, and one step's rate isn't a film's etch rate. The functionals' values are def2-TZVPD single points by PySCF 2.15.1, in SMD water unless another continuum is named, on B3LYP-D4's structures, which a learned potential proposed, and with B3LYP-D4's vibrations. Any CCSD(T) is Psi4 1.11's DLPNO, with MP2's correction to the basis limit and ωB97M-V's solvation. The separate reactants are the cluster alone, and the etchant with its waters, each at 1 mol/L but for water, which is pure. Every method's barrier is along the path whose top is the lowest found by ωB97M-V, though it may start from a minimum beside that path, and every method's highest free energy is on that same path, which needn't be the lowest by the other methods. These calculations missed their check against measurements. ωB97M-V's barriers are 13 kJ/mol (17%) off on average for molecules in water, and order 49 of 53 clearly different pairs rightly, but its differences are about as far off as the measured ones are large. Against films' etch rates it's 27 kJ/mol (30%) off for Si, Ge and their compounds, and 44 (54%) too low for metals' oxides. It orders only 24 of 35 clear pairs of films rightly, and wrongly makes nitride faster than silica in dilute HF, and Ge slower than Si in H₂O₂.", "The etchant's parts start together, and the cost of bringing them together from a dilute bath is left out."], "members": [{"member": "Ge(OH)₃–OH", "ωB97M-V": 33.6, "PBE0-D3(BJ)": 35.8, "r²SCAN-D4": 26.5, "LC-ωPBE-D3(BJ)": 39.1, "ωB97M-V in C-PCM": 34.6}, {"member": "Ge(OH)₃–OGe(OH)₃", "ωB97M-V": 32.9, "PBE0-D3(BJ)": 32.6, "r²SCAN-D4": 25.8, "LC-ωPBE-D3(BJ)": 39.8, "ωB97M-V in C-PCM": 52.1}, {"member": "Ge(OH)₃–OSi(OH)₃", "ωB97M-V": 30.8, "PBE0-D3(BJ)": 32.0, "r²SCAN-D4": 24.9, "LC-ωPBE-D3(BJ)": 37.0, "ωB97M-V in C-PCM": 31.8}, {"member": "Ge(OH)₃–OGeH₃", "ωB97M-V": 37.6, "PBE0-D3(BJ)": 38.8, "r²SCAN-D4": 31.0, "LC-ωPBE-D3(BJ)": 41.8, "ωB97M-V in C-PCM": 43.7}, {"member": "Ge(OH)₃–NHGeH₃", "ωB97M-V": 4.3, "PBE0-D3(BJ)": 7.4, "r²SCAN-D4": 1.2, "LC-ωPBE-D3(BJ)": 11.7, "ωB97M-V in C-PCM": 17.5}, {"member": "Ge(OH)₃–SGeH₃", "ωB97M-V": 69.3, "PBE0-D3(BJ)": 66.4, "r²SCAN-D4": 56.6, "LC-ωPBE-D3(BJ)": 71.5, "ωB97M-V in C-PCM": 71.2}, {"member": "Ge(OH)₃–F", "ωB97M-V": 33.0, "PBE0-D3(BJ)": 36.2, "r²SCAN-D4": 32.0, "LC-ωPBE-D3(BJ)": 41.1, "ωB97M-V in C-PCM": 37.0}, {"member": "Ge(OH)₃–Cl", "ωB97M-V": 43.4, "PBE0-D3(BJ)": 46.3, "r²SCAN-D4": 42.3, "LC-ωPBE-D3(BJ)": 53.3, "ωB97M-V in C-PCM": 61.9}], "agreement": {"margin": 4.0, "all methods": {"on_each_member's_sign": {"agree": 7, "disagree": 0, "too_close_to_tell": 1}, "on_each_pair's_order": {"agree": 19, "disagree": 2, "too_close_to_tell": 7}}, "PBE0-D3(BJ) against ωB97M-V": {"on_each_member's_sign": {"agree": 8, "disagree": 0}, "on_each_pair's_order": {"agree": 20, "disagree": 0, "too_close_to_tell": 8}, "mean_difference": 1.33, "mean_absolute_difference_as_percent_of_the_mean_size": 6.0, "mean_absolute_difference_in_changes_between_members_as_percent_of_their_mean_size": 12.4}, "r²SCAN-D4 against ωB97M-V": {"on_each_member's_sign": {"agree": 7, "disagree": 0, "too_close_to_tell": 1}, "on_each_pair's_order": {"agree": 20, "disagree": 0, "too_close_to_tell": 8}, "mean_difference": -5.58, "mean_absolute_difference_as_percent_of_the_mean_size": 15.7, "mean_absolute_difference_in_changes_between_members_as_percent_of_their_mean_size": 23.4}, "LC-ωPBE-D3(BJ) against ωB97M-V": {"on_each_member's_sign": {"agree": 8, "disagree": 0}, "on_each_pair's_order": {"agree": 19, "disagree": 0, "too_close_to_tell": 9}, "mean_difference": 6.3, "mean_absolute_difference_as_percent_of_the_mean_size": 17.7, "mean_absolute_difference_in_changes_between_members_as_percent_of_their_mean_size": 15.0}, "ωB97M-V in C-PCM against ωB97M-V": {"on_each_member's_sign": {"agree": 8, "disagree": 0}, "on_each_pair's_order": {"agree": 20, "disagree": 1, "too_close_to_tell": 7}, "mean_difference": 8.11, "mean_absolute_difference_as_percent_of_the_mean_size": 22.8, "mean_absolute_difference_in_changes_between_members_as_percent_of_their_mean_size": 47.1}}}]}